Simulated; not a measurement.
{"subject": "A substitution in water: the Al–F bond of [OH2]->[Al:1](<-[OH2])(<-[OH2])([F])([F])[F:2], attacked in water by HF, with 3 further water molecules", "context": "The etchant is met in dilute HF. Clusters and etchants are crossed systematically, so this needn't be a workable etch, and one step's rate isn't a film's etch rate.", "cluster_smiles": "[OH2]->[Al:1](<-[OH2])(<-[OH2])([F])([F])[F:2]", "etchant_smiles": "[FH:3]", "numbered_atoms": "1 is the centre, 2 leaves it, and 3 or an atom like it attacks. Protons on N, O, S and halogens are free to move, so the names are of the starting forms.", "total_charge": 0, "method": {"search": "A learned potential (OrbMol-v2), with a correction for the solvent that we fitted to DFT, searched at random for the complexes, intermediates and saddles, with protons passing directly or by way of the other molecules. It kept only paths on which the named etchant breaks the named bond, though a water may bind the centre too, and which leave the cluster's other bonds whole. So an attack by another of the molecules, on another bond or on a capping group may be faster. Most of that search ran on a quicker network that we taught to copy the potential, which then refined the lowest. A second search tried more of the waters on each metal, and other ways of sharing them and their protons, at the minima and saddles of the likelier paths, and a third did so again at those that then seemed to decide the barrier. DFT converged those that seemed clearly lower, and ωB97M-V chose among them. B3LYP-D4 binds each of a metal's ligands about 10 kJ/mol more weakly than ωB97M-V. That, and its liking for H₃O⁺, were then allowed for in choosing those forms, the paths and the side wells. All structures are closed shells, so no path by way of radicals, or of the solid's own electrons and holes, was searched.", "structures_and_vibrations": "B3LYP-D4 in PySCF, in a C-PCM continuum of water with SMD's radii (but at least 2 Å for metals), then converged the lowest candidates, followed each saddle downhill to both its ends by relaxations in short steps, and gave the vibrations, by differences of its forces. Its basis is def2-SVP on H to F, and def2-TZVP on heavier atoms without the main groups' f functions, with diffuse functions on N, chalcogens and halogens. Every structure, vibration and energy here is from DFT or beyond. ", "energies": "Final energies are single points by PySCF, in the def2-TZVPD basis with density fitting, in SMD's continuum of water at 25 °C, with SMD18's radii for Br and I and at least 2 Å for each metal. Elements past Kr have def2's scalar-relativistic core potentials, and there is no other relativity, no spin–orbit coupling and no counterpoise correction. The second continuum is C-PCM, with 1.2 times the van der Waals radii (1.32 Å for H, and at least 2.4 Å for metals) and no surface tensions. The values in a vacuum are on the same structures. There most ions with two or more negative charges don't bind their last electrons, which only the basis holds in. CCSD(T) is a composite estimate of its basis limit in a vacuum, with ωB97M-V's solvation energy added: Hartree–Fock in quadruple zeta, MP2's correlation extrapolated from triple and quadruple zeta (both by PySCF), and Psi4's DLPNO-CCSD(T) less its local MP2 in triple zeta, with its normal cut-offs, but for a tight one on pairs and looser ones on triples. The bases are jun-cc-pV(n+d)Z for H, B to F and Al to Cl, cc-pwCVnZ for the d block, and aug-cc-pwCVnZ less its highest diffuse shell for the heavier p block, with core potentials from Cu on. The d block's outer cores and the heavier p block's d shells are correlated, and other cores are frozen. On 14 small reactions of ours, the local approximation was 0.014 eV (0.6% of their mean size) from canonical CCSD(T) on average, and at most 0.04 eV (3%), and bound every complex a little too weakly. ωB97M-V was repeated in def2-QZVPPD, as a check of the basis. Psi4 repeated ωB97M-V as a second code, with PCMSolver's IEF-PCM on the same spheres, in the median of five tilings. It began from PySCF's orbitals in a small basis, and took from PySCF SMD's surface tensions and any core potentials' integrals.", "charges_and_bond_orders": "Charges, Wiberg's bond orders (both in intrinsic atomic orbitals) and frontier levels are ωB97M-V's in SMD. Atoms are numbered by their lines in that point's own structure, and angles are in degrees.", "free_energies": "A free energy adds to each method's energy the zero-point and thermal terms of a rigid rotor and harmonic oscillator, with Grimme's free-rotor entropy for soft modes, at 1 mol/L. Each state is the lowest arrangement that was found for it, with no symmetry number or entropy of conformers, so values are for one bond. Changes of conformer and of hydrogen bonds, the moves of protons away from an intermediate's centre or within the reactants' and products' complexes, and a metal's uptake of water are all taken to be fast.", "barriers_and_rates": "The barrier is the largest rise in free energy along the path, from the separate reactants, their complex, or any intermediate that is reached before that rise's top. B3LYP-D4, with estimated thermal terms, judges which minima off the path are so reached. But where such a minimum seemed deep enough to raise the barrier, and its way in lay within about 30 kJ/mol of that top, ωB97M-V at 25 °C settles it for all methods. Every method's barrier is along the path that is lowest by ωB97M-V, which needn't be its own lowest. Rates are Eyring's, with no tunnelling or recrossing. The continuum is that of pure water at 25 °C at every temperature, which is a rough stand-in for a hot or concentrated bath, and its own entropy is counted in the energy. Bringing molecules together costs a gas's entropy here, so a barrier from the separate reactants probably grows too fast with temperature, by roughly 15 kJ/mol in 100 K, and these rates give no reliable activation energy."}, "known_errors": "These calculations missed their check against measurements, in every method. On 31 measured rates of molecules in water, ωB97M-V's barriers are 13 kJ/mol (17%) off on average, which is over a hundredfold in rate. It orders 49 of 53 clearly different pairs of molecules' rates rightly, but its differences are about as far off as the measured ones are large. Against 19 etch rates of Si, Ge and their compounds, each taken as one site's barrier, it's 27 kJ/mol (30%) off, and orders only 16 of 21 clear pairs rightly, so it doesn't predict selectivities. Its 22 activation energies are 30 kJ/mol (51%) too low on average. No molecule tested an oxidation, fluoride's attack on Si, or any bond of Si or Ge but Si–O, and nothing tested HfO₂, ZrO₂, a low-k film or any III–V compound but AlN. For metals, ωB97M-V's barriers are 15 kJ/mol (29%) too low on average for eight exchanges on dissolved Al and Ga. Against nine etch rates of metals' oxides they are 44 (54%) too low, and order only 8 of 14 clear pairs rightly. In our own tests, three new searches in place of the one, with an earlier and less thorough way of following them up, moved 102 barriers by 4 kJ/mol (6%) on average, 13 of them by over 10, and by at most 26. Converging and vibrating the structures again in a triple-zeta basis on every atom moved 21 smaller cases' barriers by 1.2 kJ/mol (1.4%) on average, and by at most 4. The forces leave out the grid's response. Adding it, on a finer grid, moved 34 structures' free energies by 0.3 kJ/mol on average (0.4% of a typical barrier), and by at most 3.", "separate_reactants": {"about": "The zero of every level is the cluster alone at 1 mol/L, and the etchant together with its waters at 1 mol/L, each in the continuum. Its metal has taken up no more water there, so the other levels include any that it then binds.", "cluster": {"centre": "Al2", "centre's_charge": 1.55, "centre's_neighbours": [{"atoms": "Al2–F7", "group": "F, which leaves", "length_ang": 1.755, "bond_order": 0.47, "charge": -0.71, "hydrogen_bonds_accepted": 0}, {"atoms": "Al2–O1", "group": "OH₂", "length_ang": 1.998, "bond_order": 0.31, "charge": -0.69, "hydrogen_bonds_accepted": 0, "angle_from_the_leaving_atom": 90}, {"atoms": "Al2–O3", "group": "OH₂", "length_ang": 2.038, "bond_order": 0.29, "charge": -0.7, "hydrogen_bonds_accepted": 0, "angle_from_the_leaving_atom": 84}, {"atoms": "Al2–O4", "group": "OH₂", "length_ang": 1.994, "bond_order": 0.31, "charge": -0.69, "hydrogen_bonds_accepted": 0, "angle_from_the_leaving_atom": 90}, {"atoms": "Al2–F5", "group": "F", "length_ang": 1.755, "bond_order": 0.47, "charge": -0.71, "hydrogen_bonds_accepted": 0, "angle_from_the_leaving_atom": 168}, {"atoms": "Al2–F6", "group": "F", "length_ang": 1.762, "bond_order": 0.49, "charge": -0.7, "hydrogen_bonds_accepted": 0, "angle_from_the_leaving_atom": 96}], "highest_filled_eV": -11.857, "lowest_empty_eV": 0.502}, "etchant_with_its_waters": {"molecules": "HF + 3 H₂O", "highest_filled_eV": -11.694}}, "mechanism": "binding first: the metal takes a new group, beside its waters or in place of one, and the bond breaks afterwards", "lowest_path_found": [{"point": "the reactants' complex", "molecules": "AlH₆O₃F₃ + HF + 3 H₂O", "free_energy_at_25_C_kJ_per_mol": {"ωB97M-V": -1.9, "PBE0-D3(BJ)": -7.4, "r²SCAN-D4": -13.7, "LC-ωPBE-D3(BJ)": 0.7, "CCSD(T)": 2.7, "ωB97M-V in C-PCM": -4.5}, "energy_without_thermal_terms_by_ωB97M-V_kJ_per_mol": -63.7, "centre": "Al2", "centre's_charge": 1.53, "centre's_neighbours": [{"atoms": "Al2–F7", "group": "F, which leaves", "length_ang": 1.776, "bond_order": 0.43, "charge": -0.66, "hydrogen_bonds_accepted": 1}, {"atoms": "Al2–O1", "group": "OH₂", "length_ang": 1.974, "bond_order": 0.33, "charge": -0.71, "hydrogen_bonds_accepted": 0, "angle_from_the_leaving_atom": 88}, {"atoms": "Al2–O3", "group": "OH₂", "length_ang": 1.957, "bond_order": 0.35, "charge": -0.72, "hydrogen_bonds_accepted": 0, "angle_from_the_leaving_atom": 89}, {"atoms": "Al2–O4", "group": "OH₂", "length_ang": 2.02, "bond_order": 0.3, "charge": -0.7, "hydrogen_bonds_accepted": 0, "angle_from_the_leaving_atom": 84}, {"atoms": "Al2–F5", "group": "F", "length_ang": 1.753, "bond_order": 0.48, "charge": -0.7, "hydrogen_bonds_accepted": 0, "angle_from_the_leaving_atom": 169}, {"atoms": "Al2–F6", "group": "F", "length_ang": 1.792, "bond_order": 0.44, "charge": -0.64, "hydrogen_bonds_accepted": 1, "angle_from_the_leaving_atom": 96}]}, {"point": "saddle 1", "what": "Between the two ends of its descents, Al2–F8 forms and H18 moves from F8 to O10.", "unstable_mode_per_cm": "82i", "that_mode_mostly_changes": ["Al2–F8"], "free_energy_at_25_C_kJ_per_mol": {"ωB97M-V": 23.9, "PBE0-D3(BJ)": 16.5, "r²SCAN-D4": 13.5, "LC-ωPBE-D3(BJ)": 26.2, "CCSD(T)": 26.3, "ωB97M-V in C-PCM": 21.8}, "energy_without_thermal_terms_by_ωB97M-V_kJ_per_mol": -32.1, "centre": "Al2", "centre's_charge": 1.56, "centre's_neighbours": [{"atoms": "Al2–F7", "group": "F, which leaves", "length_ang": 1.739, "bond_order": 0.49, "charge": -0.69, "hydrogen_bonds_accepted": 0}, {"atoms": "Al2–O1", "group": "OH₂", "length_ang": 1.916, "bond_order": 0.37, "charge": -0.72, "hydrogen_bonds_accepted": 0, "angle_from_the_leaving_atom": 88}, {"atoms": "Al2–O4", "group": "OH₂", "length_ang": 1.945, "bond_order": 0.35, "charge": -0.72, "hydrogen_bonds_accepted": 0, "angle_from_the_leaving_atom": 90}, {"atoms": "Al2–F5", "group": "F", "length_ang": 1.734, "bond_order": 0.51, "charge": -0.69, "hydrogen_bonds_accepted": 0, "angle_from_the_leaving_atom": 102}, {"atoms": "Al2–F6", "group": "F", "length_ang": 1.754, "bond_order": 0.45, "charge": -0.65, "hydrogen_bonds_accepted": 1, "angle_from_the_leaving_atom": 158}, {"atoms": "Al2–F8", "group": "FH", "length_ang": 2.56, "bond_order": 0.13, "charge": -0.52, "hydrogen_bonds_accepted": 1, "angle_from_the_leaving_atom": 80}], "other_changing_bonds": [{"atoms": "F8–H18", "length_ang": 1.046, "bond_order": 0.51}, {"atoms": "O10–H18", "length_ang": 1.345, "bond_order": 0.31}]}, {"point": "intermediate 1", "what": "an intermediate with the bond whole, and a new group other than water on the metal", "molecules": "AlH₂OF₄⁻ + H₃O⁺ + 4 H₂O", "free_energy_at_25_C_kJ_per_mol": {"ωB97M-V": -4.6, "PBE0-D3(BJ)": -20.6, "r²SCAN-D4": -18.8, "LC-ωPBE-D3(BJ)": -4.6, "CCSD(T)": -3.4, "ωB97M-V in C-PCM": -2.0}, "energy_without_thermal_terms_by_ωB97M-V_kJ_per_mol": -67.1, "centre": "Al2", "centre's_charge": 1.6, "centre's_neighbours": [{"atoms": "Al2–F7", "group": "F, which leaves", "length_ang": 1.744, "bond_order": 0.48, "charge": -0.64, "hydrogen_bonds_accepted": 1}, {"atoms": "Al2–F5", "group": "F", "length_ang": 1.785, "bond_order": 0.45, "charge": -0.65, "hydrogen_bonds_accepted": 1, "angle_from_the_leaving_atom": 92}, {"atoms": "Al2–F6", "group": "F", "length_ang": 1.749, "bond_order": 0.48, "charge": -0.64, "hydrogen_bonds_accepted": 1, "angle_from_the_leaving_atom": 120}, {"atoms": "Al2–F8", "group": "F", "length_ang": 1.721, "bond_order": 0.53, "charge": -0.68, "hydrogen_bonds_accepted": 0, "angle_from_the_leaving_atom": 121}, {"atoms": "Al2–O10", "group": "OH₂", "length_ang": 2.001, "bond_order": 0.32, "charge": -0.72, "hydrogen_bonds_accepted": 0, "angle_from_the_leaving_atom": 84}]}, {"point": "saddle 2", "what": "Between the two ends of its descents, Al2–F7 breaks and H23 moves from O9 to F7.", "unstable_mode_per_cm": "71i", "that_mode_mostly_changes": ["Al2–F7"], "free_energy_at_25_C_kJ_per_mol": {"ωB97M-V": 24.1, "PBE0-D3(BJ)": 16.2, "r²SCAN-D4": 14.3, "LC-ωPBE-D3(BJ)": 26.4, "CCSD(T)": 25.7, "ωB97M-V in C-PCM": 22.4}, "energy_without_thermal_terms_by_ωB97M-V_kJ_per_mol": -31.2, "centre": "Al2", "centre's_charge": 1.56, "centre's_neighbours": [{"atoms": "Al2–F7", "group": "FH, which leaves", "length_ang": 2.61, "bond_order": 0.12, "charge": -0.52, "hydrogen_bonds_accepted": 1}, {"atoms": "Al2–O3", "group": "OH₂", "length_ang": 1.945, "bond_order": 0.35, "charge": -0.72, "hydrogen_bonds_accepted": 0, "angle_from_the_leaving_atom": 83}, {"atoms": "Al2–O4", "group": "OH₂", "length_ang": 1.928, "bond_order": 0.36, "charge": -0.71, "hydrogen_bonds_accepted": 0, "angle_from_the_leaving_atom": 82}, {"atoms": "Al2–F5", "group": "F", "length_ang": 1.73, "bond_order": 0.51, "charge": -0.69, "hydrogen_bonds_accepted": 0, "angle_from_the_leaving_atom": 179}, {"atoms": "Al2–F6", "group": "F", "length_ang": 1.748, "bond_order": 0.46, "charge": -0.65, "hydrogen_bonds_accepted": 1, "angle_from_the_leaving_atom": 77}, {"atoms": "Al2–F8", "group": "F", "length_ang": 1.739, "bond_order": 0.49, "charge": -0.69, "hydrogen_bonds_accepted": 0, "angle_from_the_leaving_atom": 79}], "other_changing_bonds": [{"atoms": "F7–H23", "length_ang": 1.042, "bond_order": 0.51}, {"atoms": "O9–H23", "length_ang": 1.35, "bond_order": 0.3}]}, {"point": "the products' complex", "molecules": "AlH₆O₃F₃ + HF + 3 H₂O", "free_energy_at_25_C_kJ_per_mol": {"ωB97M-V": -3.8, "PBE0-D3(BJ)": -9.3, "r²SCAN-D4": -15.4, "LC-ωPBE-D3(BJ)": -1.1, "CCSD(T)": 0.6, "ωB97M-V in C-PCM": -6.8}, "energy_without_thermal_terms_by_ωB97M-V_kJ_per_mol": -63.2, "centre": "Al2", "centre's_charge": 1.53, "centre's_neighbours": [{"atoms": "Al2–F7", "group": "FH, which leaves", "length_ang": 3.911, "bond_order": 0, "charge": -0.58, "hydrogen_bonds_accepted": 1}, {"atoms": "Al2–O1", "group": "OH₂", "length_ang": 1.975, "bond_order": 0.33, "charge": -0.71, "hydrogen_bonds_accepted": 0}, {"atoms": "Al2–O4", "group": "OH₂", "length_ang": 2.019, "bond_order": 0.3, "charge": -0.7, "hydrogen_bonds_accepted": 0}, {"atoms": "Al2–F5", "group": "F", "length_ang": 1.754, "bond_order": 0.48, "charge": -0.7, "hydrogen_bonds_accepted": 0}, {"atoms": "Al2–F6", "group": "F", "length_ang": 1.785, "bond_order": 0.45, "charge": -0.65, "hydrogen_bonds_accepted": 1}, {"atoms": "Al2–F8", "group": "F", "length_ang": 1.78, "bond_order": 0.43, "charge": -0.65, "hydrogen_bonds_accepted": 1}, {"atoms": "Al2–O11", "group": "OH₂", "length_ang": 1.958, "bond_order": 0.34, "charge": -0.72, "hydrogen_bonds_accepted": 0}]}], "barrier": {"at_25_C_kJ_per_mol": {"ωB97M-V": 28.6, "PBE0-D3(BJ)": 36.8, "r²SCAN-D4": 33.1, "LC-ωPBE-D3(BJ)": 31.0, "CCSD(T)": 29.1, "ωB97M-V in C-PCM": 26.9}, "range_over_the_methods_kJ_per_mol": 9.9, "that_range_as_percent_of_ωB97M-V's_barrier": 35, "by_ωB97M-V_it_runs": "from intermediate 1 to saddle 2", "its_parts_by_ωB97M-V_kJ_per_mol": {"energy_in_a_vacuum": 31.2, "the_continuum": 4.7, "zero_point_energy": -6.7, "thermal_enthalpy": 0.3, "minus_T_times_entropy": -0.8}, "the_same_rise_by_the_structures'_B3LYP-D4_kJ_per_mol": 40.4, "the_same_rise_in_repeats_kJ_per_mol": {"ωB97M-V/def2-QZVPPD": 30.0, "ωB97M-V by Psi4": 28.4}}, "rates": [{"celsius": 25, "barrier_by_ωB97M-V_kJ_per_mol": 28.6, "log10_of_the_rate_per_second_with_1_mol_per_L_of_etchant": {"ωB97M-V": 7.8, "PBE0-D3(BJ)": 6.4, "r²SCAN-D4": 7.0, "LC-ωPBE-D3(BJ)": 7.4, "CCSD(T)": 7.7, "ωB97M-V in C-PCM": 8.1}}, {"celsius": 80, "barrier_by_ωB97M-V_kJ_per_mol": 34.6, "log10_of_the_rate_per_second_with_1_mol_per_L_of_etchant": {"ωB97M-V": 7.8, "PBE0-D3(BJ)": 7.5, "r²SCAN-D4": 8.0, "LC-ωPBE-D3(BJ)": 7.4, "CCSD(T)": 7.4, "ωB97M-V in C-PCM": 8.0}}], "starts_in_the_search": 9696, "series": ["[OH2]->[Al:1](<-[OH2])(<-[OH2])([F])([F])[F:2] with each etchant"], "structures_ang": {"the separate cluster": ["O -0.589 0.543 -1.786", "Al -0.108 -0.346 -0.063", "O 0.599 1.457 0.570", "O 0.438 -1.055 1.719", "F 1.531 -0.573 -0.646", "F -0.714 -1.911 -0.601", "F -1.618 0.211 0.636", "H -1.534 0.568 -2.011", "H -0.129 0.224 -2.580", "H -0.050 2.174 0.655", "H 1.355 1.822 0.082", "H -0.280 -1.348 2.305", "H 1.099 -1.767 1.722"], "the reactants' complex": ["O 1.996 0.179 -1.475", "Al 0.534 1.098 -0.519", "O -0.834 2.001 0.551", "O 1.949 2.179 0.436", "F 0.559 2.394 -1.699", "F -0.711 0.130 -1.370", "F 0.769 -0.054 0.812", "F 1.789 -2.475 -1.442", "O -0.564 -2.443 -1.142", "O -0.965 -1.894 1.509", "O -2.567 0.368 1.705", "H 2.135 0.459 -2.393", "H 1.983 -0.813 -1.479", "H -1.528 1.408 0.978", "H -1.310 2.717 0.103", "H 2.032 2.046 1.394", "H 1.935 3.139 0.289", "H 0.725 -2.516 -1.294", "H -0.755 -2.520 -0.175", "H -0.723 -1.473 -1.314", "H -0.222 -1.256 1.364", "H -0.728 -2.416 2.290", "H -2.123 -0.513 1.685", "H -3.378 0.257 1.185"], "saddle 1": ["O 1.259 -1.000 -1.086", "Al 0.376 -1.624 0.496", "O 0.723 2.363 -0.008", "O -0.951 -1.996 1.869", "F 1.721 -2.349 1.314", "F 0.443 0.009 1.132", "F -0.226 -2.963 -0.438", "F -1.632 -0.525 -0.651", "O 2.795 1.108 -1.279", "O -1.103 1.522 -1.767", "O -2.901 -0.224 1.802", "H 1.899 -0.222 -1.143", "H 1.484 -1.640 -1.778", "H 0.629 3.142 0.560", "H 0.599 1.569 0.567", "H -1.365 -2.873 1.813", "H -1.698 -1.334 1.976", "H -1.392 0.356 -1.161", "H 2.206 1.747 -0.813", "H 3.602 1.063 -0.743", "H -0.427 1.965 -1.182", "H -0.655 1.353 -2.611", "H -2.667 -0.056 0.868", "H -2.719 0.610 2.264"], "intermediate 1": ["O 0.882 2.868 0.803", "Al 1.340 -0.020 -1.612", "O -2.419 1.004 -0.322", "O -0.933 1.336 1.731", "F 1.848 1.669 -1.336", "F 1.904 -0.524 -0.035", "F -0.326 0.443 -1.843", "F 2.389 -0.271 -2.952", "O -1.185 -2.508 -0.083", "O 0.660 -1.880 -1.892", "O 0.142 -1.014 1.861", "H 1.614 3.003 1.425", "H 0.915 -0.894 1.256", "H -0.055 -2.158 -1.244", "H -3.003 0.233 -0.248", "H -0.181 1.960 1.384", "H 1.283 2.434 0.006", "H -1.591 1.212 0.948", "H -0.841 -2.028 0.703", "H -2.033 -2.084 -0.288", "H 1.327 -2.585 -1.879", "H -1.714 0.744 -0.962", "H -0.511 0.422 1.879", "H 0.489 -1.361 2.698"], "saddle 2": ["O -0.581 -2.935 0.740", "Al -0.818 1.250 1.056", "O 0.649 1.883 2.166", "O -1.903 0.590 -0.394", "F -2.030 1.255 2.290", "F -0.145 -0.353 1.237", "F 1.036 1.200 -0.781", "F -0.981 2.844 0.382", "O 0.828 -0.575 -2.371", "O 2.954 1.050 1.197", "O -1.417 -1.759 -1.519", "H -0.345 -2.024 1.029", "H 0.714 2.848 2.246", "H 0.262 -3.408 0.670", "H 1.570 1.555 1.928", "H -2.155 1.225 -1.083", "H -1.771 -0.302 -0.830", "H 2.510 0.950 0.331", "H -0.014 -1.069 -2.173", "H 0.736 -0.233 -3.275", "H -2.083 -2.222 -2.050", "H 3.215 0.153 1.455", "H 0.935 0.437 -1.484", "H -1.164 -2.360 -0.767"], "the products' complex": ["O 0.362 -2.458 0.089", "Al -0.403 -0.841 0.927", "O -0.681 2.977 0.388", "O -2.167 -1.821 1.000", "F -0.145 -1.522 2.523", "F 1.174 -0.007 0.840", "F 1.883 -1.951 -2.047", "F -0.963 -0.322 -0.680", "O 1.636 1.992 -0.780", "O 0.788 0.096 -2.552", "O -1.273 0.745 1.675", "H 0.830 -3.053 0.697", "H 0.957 -2.325 -0.692", "H -1.336 3.194 -0.293", "H 0.146 2.758 -0.104", "H -2.530 -1.994 1.883", "H -2.895 -1.470 0.462", "H 1.442 -1.015 -2.309", "H 1.592 1.256 -0.116", "H 1.272 0.846 -2.126", "H 0.009 -0.021 -1.945", "H 2.496 2.421 -0.658", "H -1.080 1.613 1.199", "H -1.113 0.902 2.619"]}, "run_times": ["search by a learned potential (OrbMol-v2) plus a model of solvation (24 atoms): 831 s on 32 vCPUs (AMD EPYC).", "convergence of saddles, with the descents to their ends, by B3LYP-D4 in C-PCM water, in PySCF, 10 runs (24 atoms): 388 to 1,564 s each on 8 vCPUs (AMD EPYC, Intel Xeon).", "relaxation of the lowest candidates by B3LYP-D4 in C-PCM water, in PySCF, 4 runs (24 atoms): 171 to 544 s each on 8 vCPUs (AMD EPYC, Intel Xeon).", "search by a learned potential (OrbMol-v2) plus a model of solvation, 5 runs (11 to 24 atoms): 85 to 1,179 s each on 16 vCPUs (AMD EPYC).", "vibrations by B3LYP-D4 in C-PCM water, in PySCF, 5 runs (24 atoms): 549 to 716 s each on 16 vCPUs (AMD EPYC, Intel Xeon).", "def2-TZVPD single points in PySCF, in four functionals in SMD water, and in ωB97M-V also in C-PCM and a vacuum, 14 runs (2 to 24 atoms): 11 to 1,020 s each on 4 vCPUs (AMD EPYC, Intel Xeon).", "relaxation of the lowest candidates by B3LYP-D4 in C-PCM water, in PySCF, 7 runs (2 to 13 atoms): 12 to 193 s each on 4 vCPUs (AMD EPYC, Intel Xeon).", "vibrations by B3LYP-D4 in C-PCM water, in PySCF, 4 runs (2 to 13 atoms): 7 to 337 s each on 4 vCPUs (AMD EPYC, Intel Xeon).", "search by a learned potential (OrbMol-v2) plus a model of solvation (2 atoms): 11 s on 4 vCPUs (AMD EPYC).", "ωB97M-V/def2-QZVPPD single point in SMD water, in PySCF, 5 runs (24 atoms): 153 to 232 s each on 16 vCPUs (AMD EPYC, Intel Xeon).", "ωB97M-V/def2-QZVPPD single point in SMD water, in PySCF, 2 runs (11 to 13 atoms): 45 to 123 s each on 4 vCPUs (AMD EPYC, Intel Xeon)."]}